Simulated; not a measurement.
{"reaction": "MoO2Br2 + SiH(OSiH3)3 → MoH(O)(OSi(OSiH3)3)Br2", "site": "SiH(OSiH3)3 stands for a hydride. The surface is silica.", "what": "Addition across Mo=O. It breaks Si–H, and makes Mo–H and Si–O.", "about": "In area-selective deposition, unwanted growth often starts at a few sites or flaws of the surface that should stay bare. This is one first reaction at such a site, of a precursor, a fragment of one, an inhibitor, a co-reactant or a by-product. The second reactant is a small molecule that stands for one site of a surface, and its other groups only cap the bonds that would go on into the solid. It's free in the gas, so it lacks the solid's stiffness, crowding and neighbouring sites, and a cap that bends round and binds can set a value or a trend. Each molecule is taken as a monomer, though some dimerise, as many of Al's do. The entropies and rates are those of two free molecules, so they don't give a chance of sticking to a surface. The reaction was listed by rule, so the same pair may react faster in another way, and its molecules may never have been made. A complex may be held by a cap, and needn't be the lowest. Formulas show which atoms were joined at the start, and no multiple bonds.", "method": {"program": "PySCF 2.15.1, in Gaussian basis sets with density fitting. Elements beyond Kr have scalar-relativistic core potentials, and lighter ones no relativity.", "search": "The learned potential OrbMol-v2 searched each molecule's shapes, conformers and spins. It sought the path from random guesses with the bonds half made, and by drawing the free molecules together, and followed each saddle down on both sides. Isomers of one complex are taken to interconvert freely.", "structures": "The lowest few forms of each molecule and the lowest path's saddles were relaxed in ωB97X-D3(BJ), in def2-TZVP with def2-SVP on C and H. So were that path's intermediates, and the reactants' complex and the deepest one where the potential binds them by over 34 kJ/mol, in one whole spin. That functional also gave the harmonic vibrations (by finite differences), the dipoles, the Mayer bond orders and the Hirshfeld charges, whose free atoms are spherical, spin-restricted Hartree–Fock ones.", "energies": "Single points on those structures in def2-TZVPD, with no counterpoise correction. ωB97M-V is the main method, and each molecule has the spin that is lowest in it. Open shells are unrestricted, and so is a singlet saddle, pair's complex or molecule with a partly filled d shell, where ωB97X-D3(BJ) finds that lower. Those states were tested for stability only in that functional, from which the others start. The d⁰ molecules of Cr, Ru and Os were tested too, unless a doubt says otherwise, but are taken as open shells only where all four functionals prefer that by 8 kJ/mol or more, since exact exchange favours it. Other singlet molecules are restricted and untested. r²SCAN has no exact exchange, and usually puts barriers too low. Spin–orbit coupling is left out, but for the levels of free O, OH and halogen atoms, which are from separate first-order PBE0 runs in our DFT code.", "thermal_terms": "Ideal gases at 1 bar, of rigid rotors with unscaled harmonic vibrations, each in one conformer. The entropy of modes under about 100 cm⁻¹ is damped by Grimme's formula. All the methods share these terms.", "rates": "Transition-state theory from the free reactants over each saddle, with Eckart's tunnelling. That is in series with their meeting, as hard spheres 5 Å across, and with the products' parting, by detailed balance with such a meeting (or for a single product, with its falling apart at kT/h). They're forward rates, in the limit of high pressure, with any complex in a steady state. An error of 10 kJ/mol changes one eightfold at 300 °C. The shared entropies' error can be tenfold too, and isn't in the spread."}, "known_errors": ["Against measurements on small molecules, ωB97M-V missed three of our five marks. Its reaction enthalpies are off by 7 kJ/mol on average (8%) in 27 cases with no transition metal, which passed, and by 20 (24%) in 14 with one, which missed. Its 16 rates of abstraction are off threefold on average, which passed. Its 12 other rates are off twentyfold, and their changes between like cases by 106%, which missed. The worst are its only two of transition metals: Ti(NMe2)4 with NH3 is ten million times too slow, for no known reason, and Fe(CO)4 with H2, which changes spin, 20,000 times too fast. Its 20 activation energies are off by 7 kJ/mol (42%), which missed. In that order CCSD(T), which lacks that Ti case, is off by 6%, 16%, elevenfold, eightfold and 21%. Four more cases have no calculated rate. Nearly all the rates are of silanes and germanes, and none is of Mo, W, Ru, Rh or Ir, nor of an exchange between centres, a silylation, an addition to an oxo or a transfer of O.", "In 47 random cases with a rate, most of them small, a separate search from other random starts gave one over ten times higher in 1 (2%), by 300,000 times, and over ten times lower in 2.", "DFT refines only the potential's lowest saddle for a stage, unless that fails. ", "No site's model was checked against a measurement on a surface. So a small difference between two sites may be chance."], "molecules": {"MoO2Br2": {"spin": "singlet", "charges_e": ["Mo +0.83"], "dipole_D": 1.25, "symmetry_number": 2}, "SiH(OSiH3)3": {"spin": "singlet", "reacting_bonds": ["Si–H 1.47 Å, order 0.97"], "charges_e": ["Si +0.56"], "dipole_D": 0.9, "symmetry_number": 3}, "MoH(O)(OSi(OSiH3)3)Br2": {"spin": "singlet", "reacting_bonds": ["Mo–H 1.66 Å, order 0.91", "Si–O 1.66 Å, order 1.06"], "charges_e": ["Mo +0.78", "Si +0.59"], "dipole_D": 2.34, "symmetry_number": 1}}, "the_parted_bond_in_the_product": "Si–H 3.77 Å, order 0.00", "reaction_enthalpy_at_298_K_kJ_mol": {"ωB97M-V": -97.2, "PW6B95-D3(BJ)": -97.3, "PBE0-D3(BJ)": -91.5, "r²SCAN-D4": -79.1, "range": "18.2 kJ/mol, 20% of their mean size", "signs": "agree"}, "of_which_zero_point_kJ_mol": 5.1, "reaction_entropy_at_298_K_J_mol_K": -193.0, "ωB97M-V_reaction_free_energy_at_1_bar_kJ_mol": {"100 °C": -24.6, "200 °C": -4.7, "300 °C": 15.0, "400 °C": 34.6}, "paths": [{"whole_spin": "singlet", "tries": 224, "path": "The lowest found. A lower one may exist.", "stages": [{"saddle_between": "the reactants' complex and the product, by descents on the potential, whose saddle is like this one", "imaginary_mode_cm-1": "204i", "enthalpy_over_the_free_reactants_at_298_K_kJ_mol": {"ωB97M-V": 64.8, "PW6B95-D3(BJ)": 53.1, "PBE0-D3(BJ)": 51.8, "r²SCAN-D4": 56.5, "range": "13.0 kJ/mol, 23% of their mean size", "signs": "agree"}, "of_which_zero_point_kJ_mol": 3.5, "entropy_at_298_K_J_mol_K": -204.3, "parting": ["Si–H 1.69 Å, order 0.36"], "forming": ["Mo–H 1.78 Å, order 0.54", "Si–O 1.97 Å, order 0.53"], "other_bonds_between_the_two": ["Mo–Si 2.83 Å, order 0.25"], "charge_on_the_first_reactants_atoms_e": -0.01, "structure_Å": "Mo 0.00 0.00 0.00; Br 1.51 -1.86 0.20; Br -1.92 -1.51 0.15; O 0.61 0.92 -1.36; O 0.14 0.91 1.36; Si 1.17 3.74 -1.59; H 1.14 5.21 -1.75; H 1.61 3.39 -0.22; H 2.10 3.15 -2.59; O -0.37 3.20 -1.84; Si -1.08 1.76 -1.94; H -1.45 0.88 -0.55; O -1.03 0.88 -3.31; Si -0.06 -0.32 -3.90; H -0.01 -1.43 -2.91; H 1.30 0.19 -4.15; H -0.68 -0.79 -5.16; O -2.66 2.13 -1.80; Si -4.01 1.47 -2.49; H -3.95 -0.01 -2.44; H -4.12 1.91 -3.91; H -5.18 1.96 -1.72"}]}], "rates": {"°C": [100, 200, 300, 400], "log10_rate_constant_cm3_per_molecule_and_s": {"ωB97M-V": [-26.2, -24.1, -22.8, -21.8], "PW6B95-D3(BJ)": [-24.6, -22.9, -21.7, -20.9], "PBE0-D3(BJ)": [-24.4, -22.7, -21.6, -20.8], "r²SCAN-D4": [-25.0, -23.2, -22.0, -21.1], "range": [1.8, 1.4, 1.2, 1.0]}, "ωB97M-V_log10_chance_per_collision": [-16.5, -14.5, -13.2, -12.2], "ωB97M-V_limited_at_300_°C_by": "a saddle", "ωB97M-V_tunnelling_factor_at_the_highest_saddle": [1.0, 1.0, 1.0, 1.0]}, "run_times": ["search over shapes, conformers and spins, with the learned potential OrbMol-v2, 3 runs (5 to 22 atoms): 17 to 170 s each on 4 vCPUs (AMD EPYC, Intel Xeon).", "ωB97X-D3(BJ) relaxations and vibrations, and single points in four functionals, in PySCF, 2 runs (5 to 17 atoms): 280 to 1,118 s each on 8 vCPUs (AMD EPYC).", "ωB97X-D3(BJ) relaxations and vibrations, and single points in four functionals, in PySCF (22 atoms): 6,823 s on 32 vCPUs (Intel Xeon).", "search for a reaction's path, with the learned potential OrbMol-v2, 2 runs (22 atoms): 868 to 999 s each on 16 vCPUs (AMD EPYC).", "ωB97X-D3(BJ) saddle search and vibrations, and single points in four functionals, in PySCF (22 atoms): 3,283 s on 32 vCPUs (AMD EPYC)."]}